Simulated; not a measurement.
{"series": "Thermal ALD from RuO4 and H2", "what_changes": "the film or its face", "about": "These values are gathered from the members' own records, and the series may have further members that aren't given here. A pair of members is compared in the methods that have both. The methods disagree on it if two put it in opposite orders, each by more than any stated margin, and it's otherwise too close to tell if one is within that margin. Signs are counted likewise. A percentage is null where the mean size is within the margin. Agreement between methods doesn't show that they're right.", "quantities": [{"quantity": "the lowest temperature at which the film grows, limited or not, in K", "methods_and_checks": ["Our own mean-field simulations of thermal ALD on one face of the film, every 25 °C from 50 to 650 °C, with rate constants from plane-wave DFT: rev-vdW-DF2's structures and vibrations, and each functional's single points. Doses are 10 Pa of the precursor for 2 s and 100 Pa of each co-reactant for 10 s. optB88-vdW is close kin to rev-vdW-DF2, and RPBE has no dispersion, which can give a molecule a false barrier to landing. The model has only the film's own surface and buries free carbon only where a quantity says so, so it can miss the decomposition that ends a real window. It assumes that by-products never return, so that an uphill cycle can run, that a dose of Si or B limits itself, and that just one layer of a compound film can react in a cycle, and mixes freely. It also assumes that H and a co-reactant's own species don't crowd the precursor's, though in DFT's layers they do. Many windows rest on that, so a note gives rev-vdW-DF2's value with shared crowding where it differs. Each cycle has its own list of steps, whose choice can change a carbon-bearing precursor's growth hundreds of times, and decide whether there is any. A full layer can jam, since a step's products need their whole size in it, which can give a false lack of growth. Growth can be very sensitive to those sizes: making one residue 7% smaller cut one cycle's a hundredfold, and giving fragments that differ only in H their own sizes, in place of one, moved some onsets by over 200 K, in several functionals alike. Growth counts as the film's where it's near its composition, the precursor doesn't go on depositing with its residues, and no one foreign solid stays favoured, with over one atom a nm² of its foreign elements on the face, through all the doses (in unlimited growth, the precursor's) of the last cycle, or of most of the last ones where they swing. One usually is after some dose, so a real film may be impure. Growth doesn't count as self-limited where a longer dose of the precursor, or of a co-reactant with Al or Zn, was found to raise the deposit steeply, to several layers. All four functionals put every checked deposition from a halide, a carbonyl or RuO4 too far uphill, by about half of its enthalpy's mean size, so a lack of growth, or etching, may be false even where they agree. This model missed our pass mark against published processes (70% of each outcome right, and temperatures within 50 K, better than guessing their median and 75% in order). So did an earlier version, whose cases guided its changes. It ran at its own doses, on flat faces, and is fitted to no case, but wasn't built blind to any. Growth counted, self-limited or not, at any temperature that the paper tried, unless one foreign solid stayed favoured. The figures are rev-vdW-DF2's. Its new cases are too few for a pass. Of 6 processes that grew the metal, it grew it in 3, but all of those are just old cases with one more dose. In 6 that grew an oxide or a nitride, it grew no metal, but nothing else either. For 7 precursors, its temperatures of decomposition were a mean 219 K from the published ones (42% of the absolute temperature; +162 K with its sign), or 120 K (23%; +40 K) if their carbon can become graphite, against 85 K for guessing their median. Many of the published ones are only upper bounds, and one is disputed. On the old cases, which are no test of the changes, it grew the metal in 19 of the 24 that did (RPBE in 4, and rev-vdW-DF2 in 2 if every adsorbate crowds every other), and wrongly in 3 of the 11 that didn't. It was off by 78 K (16%; +58 K) in 18 lowest reported temperatures of growth, against 47 K for guessing, and by 267 K (50%; +255 K) in 8 of decomposition, or 126 K (24%; +37 K) with graphite, against 86 K. Temperatures outside 50 to 650 °C count as those ends, and without graphite 9 of the 15 precursors didn't decompose below 650 °C. Most of the processes that grew the metal burn the ligands of Ru, Rh or Ir, and none confirms the model's growth from a chloride, or of a silicide or an aluminide. The model also missed our pass mark on published processes for Co, Cu, Ni, Pt, W and four nitrides, with no silicide or aluminide among them. They were listed beforehand, but the model was then changed after runs on closely related cycles, and a few weren't calculated. In rev-vdW-DF2 it grew the metal in 13 of 15 that did (7 if every adsorbate crowds every other, and 4 in RPBE), though two of those were only a Cu precursor's own decomposition. The count stayed at 13 until more of nitrogen's steps were added, which made it 14, but that came after these results had been seen, so the gain is no test. It grew the metal in just 2 of 12 more that had been set aside as poorer tests. It grew a conducting nitride in 2 of 10 that did, and only from 450 °C. Of 28 that gave an oxide, another nitride or nothing, it wrongly grew the conductor in 11 (4 with that crowding), and nothing in 14. With O₂ or O₃ as the only co-reactant, all 12 processes of Co, Cu, Ni and W really gave oxides, but it gave the metal in 7. It was off by a mean 122 K (23% of the absolute temperature; +89 K with its sign) in 11 lowest reported temperatures of growth, most of all on the nitrides, against 79 K for guessing their median. In 11 temperatures of decomposition, many only bounds and none on Cu or Ni, it was off by 264 K (51%; +264 K), or 135 K (26%; +84 K) with graphite, against 66 K. Those figures count as 650 °C the 2 that didn't grow below that, and the 7 that didn't decompose (1 with graphite)."], "members": [{"member": "Ru(0001)", "note": "With shared crowding, 523 K. The cycles already deposit from 423 K in optB88-vdW (solid RuO2), and only the favouring of that solid keeps this from counting. How much of it would form wasn't calculated. At 275 °C rev-vdW-DF2 favours solid RuO2 after RuO4, by 0.18 eV an atom. The model keeps such atoms on top, for another dose to remove, so a real film may be less pure, or that solid. RuO3 leaves as fast as its vapour pressure in the model allows at 425 to 650 °C in rev-vdW-DF2; 625 to 650 °C in r²SCAN+rVV10; 450 to 650 °C in optB88-vdW. That rate is an upper bound, and the pressure can be several powers of ten off, so any etching, onset or end of growth there is unsure.", "rev-vdW-DF2": 423.0, "r²SCAN+rVV10": 373.0, "optB88-vdW": 448.0, "RPBE": 448.0}, {"member": "Ru(10-11)", "note": "With shared crowding, 473 K. At 275 °C rev-vdW-DF2 favours solid RuO2 after RuO4, by 0.45 eV an atom. The model keeps such atoms on top, for another dose to remove, so a real film may be less pure, or that solid. RuO3 leaves as fast as its vapour pressure in the model allows at 425 to 650 °C in rev-vdW-DF2; 625 to 650 °C in r²SCAN+rVV10; 450 to 650 °C in optB88-vdW. That rate is an upper bound, and the pressure can be several powers of ten off, so any etching, onset or end of growth there is unsure. Up to 400 °C the film is etched as RuO3 in only some functionals (350 to 400 °C in RPBE), so that may be their error. At 350 °C that gas's vapour pressure is about 1e-7 Pa in rev-vdW-DF2, 1e-13 Pa in r²SCAN+rVV10, 1e-8 Pa in optB88-vdW and 1e4 Pa in RPBE. In rev-vdW-DF2 at 50 to 125 °C the cycles leave over 1.5 units of adsorbed oxide on each nm². It's crowded by its footprint, a rough rule on which the growth can depend strongly.", "rev-vdW-DF2": 423.0, "r²SCAN+rVV10": 548.0, "optB88-vdW": 423.0, "RPBE": 348.0}, {"member": "Ru(10-15)", "note": "Perhaps lower in rev-vdW-DF2 and optB88-vdW. With shared crowding, 523 K. At 275 °C rev-vdW-DF2 favours solid RuO2 after RuO4, by 0.39 eV an atom. The model keeps such atoms on top, for another dose to remove, so a real film may be less pure, or that solid. In the model all sites are alike, and each fragment and top has the best place that was found, so on this face every site can act as the step's edge, and the terraces have no paths of their own. RuO3 leaves as fast as its vapour pressure in the model allows at 425 to 650 °C in rev-vdW-DF2; 625 to 650 °C in r²SCAN+rVV10; 450 to 650 °C in optB88-vdW. That rate is an upper bound, and the pressure can be several powers of ten off, so any etching, onset or end of growth there is unsure. In rev-vdW-DF2 at 125 to 175 °C the cycles leave over 1.5 units of adsorbed oxide on each nm². It's crowded by its footprint, a rough rule on which the growth can depend strongly.", "rev-vdW-DF2": 323.0, "r²SCAN+rVV10": 523.0, "optB88-vdW": 323.0, "RPBE": 423.0}], "agreement": {"margin": 25.0, "all methods but RPBE": {"on_each_member's_sign": {"agree": 3, "disagree": 0}, "on_each_pair's_order": {"agree": 0, "disagree": 1, "too_close_to_tell": 2}}, "all methods": {"on_each_member's_sign": {"agree": 3, "disagree": 0}, "on_each_pair's_order": {"agree": 0, "disagree": 3}}, "r²SCAN+rVV10 against rev-vdW-DF2": {"on_each_member's_sign": {"agree": 3, "disagree": 0}, "on_each_pair's_order": {"agree": 0, "disagree": 1, "too_close_to_tell": 2}, "mean_difference": 91.7, "mean_absolute_difference_as_percent_of_the_mean_size": 32.1, "mean_absolute_difference_in_changes_between_members_as_percent_of_their_mean_size": 250.0}, "optB88-vdW against rev-vdW-DF2": {"on_each_member's_sign": {"agree": 3, "disagree": 0}, "on_each_pair's_order": {"agree": 2, "disagree": 0, "too_close_to_tell": 1}, "mean_difference": 8.33, "mean_absolute_difference_as_percent_of_the_mean_size": 2.1, "mean_absolute_difference_in_changes_between_members_as_percent_of_their_mean_size": 25.0}, "RPBE against rev-vdW-DF2": {"on_each_member's_sign": {"agree": 3, "disagree": 0}, "on_each_pair's_order": {"agree": 0, "disagree": 1, "too_close_to_tell": 2}, "mean_difference": 16.7, "mean_absolute_difference_as_percent_of_the_mean_size": 17.1, "mean_absolute_difference_in_changes_between_members_as_percent_of_their_mean_size": 175.0}}}, {"quantity": "the lowest temperature at which the precursor by itself goes on depositing its metal, or a carbide, nitride, oxide or phosphide of it, in K", "methods_and_checks": ["Our own mean-field simulations of thermal ALD on one face of the film, every 25 °C from 50 to 650 °C, with rate constants from plane-wave DFT: rev-vdW-DF2's structures and vibrations, and each functional's single points. Doses are 10 Pa of the precursor for 2 s and 100 Pa of each co-reactant for 10 s. optB88-vdW is close kin to rev-vdW-DF2, and RPBE has no dispersion, which can give a molecule a false barrier to landing. The model has only the film's own surface and buries free carbon only where a quantity says so, so it can miss the decomposition that ends a real window. It assumes that by-products never return, so that an uphill cycle can run, that a dose of Si or B limits itself, and that just one layer of a compound film can react in a cycle, and mixes freely. It also assumes that H and a co-reactant's own species don't crowd the precursor's, though in DFT's layers they do. Many windows rest on that, so a note gives rev-vdW-DF2's value with shared crowding where it differs. Each cycle has its own list of steps, whose choice can change a carbon-bearing precursor's growth hundreds of times, and decide whether there is any. A full layer can jam, since a step's products need their whole size in it, which can give a false lack of growth. Growth can be very sensitive to those sizes: making one residue 7% smaller cut one cycle's a hundredfold, and giving fragments that differ only in H their own sizes, in place of one, moved some onsets by over 200 K, in several functionals alike. Growth counts as the film's where it's near its composition, the precursor doesn't go on depositing with its residues, and no one foreign solid stays favoured, with over one atom a nm² of its foreign elements on the face, through all the doses (in unlimited growth, the precursor's) of the last cycle, or of most of the last ones where they swing. One usually is after some dose, so a real film may be impure. Growth doesn't count as self-limited where a longer dose of the precursor, or of a co-reactant with Al or Zn, was found to raise the deposit steeply, to several layers. All four functionals put every checked deposition from a halide, a carbonyl or RuO4 too far uphill, by about half of its enthalpy's mean size, so a lack of growth, or etching, may be false even where they agree. This model missed our pass mark against published processes (70% of each outcome right, and temperatures within 50 K, better than guessing their median and 75% in order). So did an earlier version, whose cases guided its changes. It ran at its own doses, on flat faces, and is fitted to no case, but wasn't built blind to any. Growth counted, self-limited or not, at any temperature that the paper tried, unless one foreign solid stayed favoured. The figures are rev-vdW-DF2's. Its new cases are too few for a pass. Of 6 processes that grew the metal, it grew it in 3, but all of those are just old cases with one more dose. In 6 that grew an oxide or a nitride, it grew no metal, but nothing else either. For 7 precursors, its temperatures of decomposition were a mean 219 K from the published ones (42% of the absolute temperature; +162 K with its sign), or 120 K (23%; +40 K) if their carbon can become graphite, against 85 K for guessing their median. Many of the published ones are only upper bounds, and one is disputed. On the old cases, which are no test of the changes, it grew the metal in 19 of the 24 that did (RPBE in 4, and rev-vdW-DF2 in 2 if every adsorbate crowds every other), and wrongly in 3 of the 11 that didn't. It was off by 78 K (16%; +58 K) in 18 lowest reported temperatures of growth, against 47 K for guessing, and by 267 K (50%; +255 K) in 8 of decomposition, or 126 K (24%; +37 K) with graphite, against 86 K. Temperatures outside 50 to 650 °C count as those ends, and without graphite 9 of the 15 precursors didn't decompose below 650 °C. Most of the processes that grew the metal burn the ligands of Ru, Rh or Ir, and none confirms the model's growth from a chloride, or of a silicide or an aluminide. The model also missed our pass mark on published processes for Co, Cu, Ni, Pt, W and four nitrides, with no silicide or aluminide among them. They were listed beforehand, but the model was then changed after runs on closely related cycles, and a few weren't calculated. In rev-vdW-DF2 it grew the metal in 13 of 15 that did (7 if every adsorbate crowds every other, and 4 in RPBE), though two of those were only a Cu precursor's own decomposition. The count stayed at 13 until more of nitrogen's steps were added, which made it 14, but that came after these results had been seen, so the gain is no test. It grew the metal in just 2 of 12 more that had been set aside as poorer tests. It grew a conducting nitride in 2 of 10 that did, and only from 450 °C. Of 28 that gave an oxide, another nitride or nothing, it wrongly grew the conductor in 11 (4 with that crowding), and nothing in 14. With O₂ or O₃ as the only co-reactant, all 12 processes of Co, Cu, Ni and W really gave oxides, but it gave the metal in 7. It was off by a mean 122 K (23% of the absolute temperature; +89 K with its sign) in 11 lowest reported temperatures of growth, most of all on the nitrides, against 79 K for guessing their median. In 11 temperatures of decomposition, many only bounds and none on Cu or Ni, it was off by 264 K (51%; +264 K), or 135 K (26%; +84 K) with graphite, against 66 K. Those figures count as 650 °C the 2 that didn't grow below that, and the 7 that didn't decompose (1 with graphite)."], "members": [{"member": "Ru(0001)", "note": "None up to 923 K in rev-vdW-DF2 and RPBE. RuO3 leaves as fast as its vapour pressure in the model allows at 425 to 650 °C in rev-vdW-DF2; 625 to 650 °C in r²SCAN+rVV10; 450 to 650 °C in optB88-vdW. That rate is an upper bound, and the pressure can be several powers of ten off, so any etching, onset or end of growth there is unsure.", "r²SCAN+rVV10": 823.0, "optB88-vdW": 898.0}, {"member": "Ru(10-11)", "note": "None up to 923 K in RPBE. In RPBE it may lie at a temperature above 673 K whose equations couldn't be integrated. RuO3 leaves as fast as its vapour pressure in the model allows at 425 to 650 °C in rev-vdW-DF2; 625 to 650 °C in r²SCAN+rVV10; 450 to 650 °C in optB88-vdW. That rate is an upper bound, and the pressure can be several powers of ten off, so any etching, onset or end of growth there is unsure. In rev-vdW-DF2 at 50 to 125 °C the cycles leave over 1.5 units of adsorbed oxide on each nm². It's crowded by its footprint, a rough rule on which the growth can depend strongly.", "rev-vdW-DF2": 673.0, "r²SCAN+rVV10": 698.0, "optB88-vdW": 673.0}, {"member": "Ru(10-15)", "note": "None up to 923 K in RPBE. In the model all sites are alike, and each fragment and top has the best place that was found, so on this face every site can act as the step's edge, and the terraces have no paths of their own. RuO3 leaves as fast as its vapour pressure in the model allows at 425 to 650 °C in rev-vdW-DF2; 625 to 650 °C in r²SCAN+rVV10; 450 to 650 °C in optB88-vdW. That rate is an upper bound, and the pressure can be several powers of ten off, so any etching, onset or end of growth there is unsure. In rev-vdW-DF2 at 125 to 175 °C the cycles leave over 1.5 units of adsorbed oxide on each nm². It's crowded by its footprint, a rough rule on which the growth can depend strongly.", "rev-vdW-DF2": 648.0, "r²SCAN+rVV10": 698.0, "optB88-vdW": 648.0}], "agreement": {"margin": 25.0, "all methods": {"on_each_member's_sign": {"agree": 3, "disagree": 0}, "on_each_pair's_order": {"agree": 2, "disagree": 0, "too_close_to_tell": 1}}, "optB88-vdW against r²SCAN+rVV10": {"on_each_member's_sign": {"agree": 3, "disagree": 0}, "on_each_pair's_order": {"agree": 2, "disagree": 0, "too_close_to_tell": 1}, "mean_difference": 0.0, "mean_absolute_difference_as_percent_of_the_mean_size": 6.8, "mean_absolute_difference_in_changes_between_members_as_percent_of_their_mean_size": 100.0}, "rev-vdW-DF2 against r²SCAN+rVV10": {"on_each_member's_sign": {"agree": 2, "disagree": 0}, "on_each_pair's_order": {"agree": 0, "disagree": 0, "too_close_to_tell": 1}, "mean_difference": -37.5, "mean_absolute_difference_as_percent_of_the_mean_size": 5.4, "mean_absolute_difference_in_changes_between_members_as_percent_of_their_mean_size": null}}}, {"quantity": "the width of the film's window of self-limited growth up to 400 °C, in K (25 for each temperature in it)", "methods_and_checks": ["Our own mean-field simulations of thermal ALD on one face of the film, every 25 °C from 50 to 650 °C, with rate constants from plane-wave DFT: rev-vdW-DF2's structures and vibrations, and each functional's single points. Doses are 10 Pa of the precursor for 2 s and 100 Pa of each co-reactant for 10 s. optB88-vdW is close kin to rev-vdW-DF2, and RPBE has no dispersion, which can give a molecule a false barrier to landing. The model has only the film's own surface and buries free carbon only where a quantity says so, so it can miss the decomposition that ends a real window. It assumes that by-products never return, so that an uphill cycle can run, that a dose of Si or B limits itself, and that just one layer of a compound film can react in a cycle, and mixes freely. It also assumes that H and a co-reactant's own species don't crowd the precursor's, though in DFT's layers they do. Many windows rest on that, so a note gives rev-vdW-DF2's value with shared crowding where it differs. Each cycle has its own list of steps, whose choice can change a carbon-bearing precursor's growth hundreds of times, and decide whether there is any. A full layer can jam, since a step's products need their whole size in it, which can give a false lack of growth. Growth can be very sensitive to those sizes: making one residue 7% smaller cut one cycle's a hundredfold, and giving fragments that differ only in H their own sizes, in place of one, moved some onsets by over 200 K, in several functionals alike. Growth counts as the film's where it's near its composition, the precursor doesn't go on depositing with its residues, and no one foreign solid stays favoured, with over one atom a nm² of its foreign elements on the face, through all the doses (in unlimited growth, the precursor's) of the last cycle, or of most of the last ones where they swing. One usually is after some dose, so a real film may be impure. Growth doesn't count as self-limited where a longer dose of the precursor, or of a co-reactant with Al or Zn, was found to raise the deposit steeply, to several layers. All four functionals put every checked deposition from a halide, a carbonyl or RuO4 too far uphill, by about half of its enthalpy's mean size, so a lack of growth, or etching, may be false even where they agree. This model missed our pass mark against published processes (70% of each outcome right, and temperatures within 50 K, better than guessing their median and 75% in order). So did an earlier version, whose cases guided its changes. It ran at its own doses, on flat faces, and is fitted to no case, but wasn't built blind to any. Growth counted, self-limited or not, at any temperature that the paper tried, unless one foreign solid stayed favoured. The figures are rev-vdW-DF2's. Its new cases are too few for a pass. Of 6 processes that grew the metal, it grew it in 3, but all of those are just old cases with one more dose. In 6 that grew an oxide or a nitride, it grew no metal, but nothing else either. For 7 precursors, its temperatures of decomposition were a mean 219 K from the published ones (42% of the absolute temperature; +162 K with its sign), or 120 K (23%; +40 K) if their carbon can become graphite, against 85 K for guessing their median. Many of the published ones are only upper bounds, and one is disputed. On the old cases, which are no test of the changes, it grew the metal in 19 of the 24 that did (RPBE in 4, and rev-vdW-DF2 in 2 if every adsorbate crowds every other), and wrongly in 3 of the 11 that didn't. It was off by 78 K (16%; +58 K) in 18 lowest reported temperatures of growth, against 47 K for guessing, and by 267 K (50%; +255 K) in 8 of decomposition, or 126 K (24%; +37 K) with graphite, against 86 K. Temperatures outside 50 to 650 °C count as those ends, and without graphite 9 of the 15 precursors didn't decompose below 650 °C. Most of the processes that grew the metal burn the ligands of Ru, Rh or Ir, and none confirms the model's growth from a chloride, or of a silicide or an aluminide. The model also missed our pass mark on published processes for Co, Cu, Ni, Pt, W and four nitrides, with no silicide or aluminide among them. They were listed beforehand, but the model was then changed after runs on closely related cycles, and a few weren't calculated. In rev-vdW-DF2 it grew the metal in 13 of 15 that did (7 if every adsorbate crowds every other, and 4 in RPBE), though two of those were only a Cu precursor's own decomposition. The count stayed at 13 until more of nitrogen's steps were added, which made it 14, but that came after these results had been seen, so the gain is no test. It grew the metal in just 2 of 12 more that had been set aside as poorer tests. It grew a conducting nitride in 2 of 10 that did, and only from 450 °C. Of 28 that gave an oxide, another nitride or nothing, it wrongly grew the conductor in 11 (4 with that crowding), and nothing in 14. With O₂ or O₃ as the only co-reactant, all 12 processes of Co, Cu, Ni and W really gave oxides, but it gave the metal in 7. It was off by a mean 122 K (23% of the absolute temperature; +89 K with its sign) in 11 lowest reported temperatures of growth, most of all on the nitrides, against 79 K for guessing their median. In 11 temperatures of decomposition, many only bounds and none on Cu or Ni, it was off by 264 K (51%; +264 K), or 135 K (26%; +84 K) with graphite, against 66 K. Those figures count as 650 °C the 2 that didn't grow below that, and the 7 that didn't decompose (1 with graphite)."], "members": [{"member": "Ru(0001)", "note": "With shared crowding, 175 K. At 275 °C rev-vdW-DF2 favours solid RuO2 after RuO4, by 0.18 eV an atom. The model keeps such atoms on top, for another dose to remove, so a real film may be less pure, or that solid. RuO3 leaves as fast as its vapour pressure in the model allows at 425 to 650 °C in rev-vdW-DF2; 625 to 650 °C in r²SCAN+rVV10; 450 to 650 °C in optB88-vdW. That rate is an upper bound, and the pressure can be several powers of ten off, so any etching, onset or end of growth there is unsure.", "rev-vdW-DF2": 275.0, "r²SCAN+rVV10": 325.0, "optB88-vdW": 250.0, "RPBE": 250.0}, {"member": "Ru(10-11)", "note": "With shared crowding, 200 K. At 275 °C rev-vdW-DF2 favours solid RuO2 after RuO4, by 0.45 eV an atom. The model keeps such atoms on top, for another dose to remove, so a real film may be less pure, or that solid. RuO3 leaves as fast as its vapour pressure in the model allows at 425 to 650 °C in rev-vdW-DF2; 625 to 650 °C in r²SCAN+rVV10; 450 to 650 °C in optB88-vdW. That rate is an upper bound, and the pressure can be several powers of ten off, so any etching, onset or end of growth there is unsure. Up to 400 °C the film is etched as RuO3 in only some functionals (350 to 400 °C in RPBE), so that may be their error. At 350 °C that gas's vapour pressure is about 1e-7 Pa in rev-vdW-DF2, 1e-13 Pa in r²SCAN+rVV10, 1e-8 Pa in optB88-vdW and 1e4 Pa in RPBE. In rev-vdW-DF2 at 50 to 125 °C the cycles leave over 1.5 units of adsorbed oxide on each nm². It's crowded by its footprint, a rough rule on which the growth can depend strongly.", "rev-vdW-DF2": 250.0, "r²SCAN+rVV10": 150.0, "optB88-vdW": 275.0, "RPBE": 250.0}, {"member": "Ru(10-15)", "note": "With shared crowding, 175 K. At 275 °C rev-vdW-DF2 favours solid RuO2 after RuO4, by 0.39 eV an atom. The model keeps such atoms on top, for another dose to remove, so a real film may be less pure, or that solid. In the model all sites are alike, and each fragment and top has the best place that was found, so on this face every site can act as the step's edge, and the terraces have no paths of their own. RuO3 leaves as fast as its vapour pressure in the model allows at 425 to 650 °C in rev-vdW-DF2; 625 to 650 °C in r²SCAN+rVV10; 450 to 650 °C in optB88-vdW. That rate is an upper bound, and the pressure can be several powers of ten off, so any etching, onset or end of growth there is unsure. In rev-vdW-DF2 at 125 to 175 °C the cycles leave over 1.5 units of adsorbed oxide on each nm². It's crowded by its footprint, a rough rule on which the growth can depend strongly.", "r²SCAN+rVV10": 175.0, "optB88-vdW": 225.0, "RPBE": 150.0}]}]}